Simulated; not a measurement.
{"series": "On ZnF₂(110), one Zn atom takes one NH₃ after another", "what_changes": "their number", "about": "These values are gathered from the members' own records, and the series may have further members that aren't given here. A pair of members is compared in the methods that have both. The methods disagree on it if two put it in opposite orders, each by more than any stated margin, and it's otherwise too close to tell if one is within that margin. Signs are counted likewise. A percentage is null where the mean size is within the margin. Agreement between methods doesn't show that they're right.", "quantities": [{"quantity": "the energy to take up the last ligand, in eV", "methods_and_checks": ["A model of a step in thermal atomic layer etching. Materials and reagents are varied systematically, so this pair needn't be a known or workable etch. Each value is the energy of its equation's right side less the left, so a large positive one is a very unfavourable step. What isn't in square brackets is a gas. Each gas is the one written molecule, though some would condense or form dimers, as those of Al and Ga do strongly. Plane-wave PAW DFT, with no zero-point terms. Learned potentials proposed the structures, r²SCAN+rVV10 converged them, and any other method is a single point on those. RPBE has no dispersion term, so can put a state that dispersion binds, as it does a large adsorbed molecule, far too high. This sort of step hasn't been checked against measurements on surfaces. With two or more ligands on the atom, one search alone can miss a far lower form. "], "members": [{"member": "1", "note": "[surface] + NH₃ → [Zn with 1 NH₃].", "r²SCAN+rVV10": -1.64, "HSE06-D3(BJ)": -1.52, "rev-vdW-DF2": -1.49, "RPBE": -0.96, "ωB97M-V": -1.55}, {"member": "2", "note": "[Zn with 1 NH₃] + NH₃ → [Zn with 2 NH₃]. By a learned potential, the surface with 2 NH₃ on its Zn atom is metastable by about 1.0 eV.", "r²SCAN+rVV10": -0.28, "HSE06-D3(BJ)": -0.29, "rev-vdW-DF2": -0.38, "RPBE": -0.26, "ωB97M-V": -0.29}], "agreement": {"margin": 0.03, "all methods but RPBE": {"on_each_member's_sign": {"agree": 2, "disagree": 0}, "on_each_pair's_order": {"agree": 1, "disagree": 0}}, "all methods": {"on_each_member's_sign": {"agree": 2, "disagree": 0}, "on_each_pair's_order": {"agree": 1, "disagree": 0}}, "HSE06-D3(BJ) against r²SCAN+rVV10": {"on_each_member's_sign": {"agree": 2, "disagree": 0}, "on_each_pair's_order": {"agree": 1, "disagree": 0}, "mean_difference": 0.055, "mean_absolute_difference_as_percent_of_the_mean_size": 6.8, "mean_absolute_difference_in_changes_between_members_as_percent_of_their_mean_size": 9.6}, "rev-vdW-DF2 against r²SCAN+rVV10": {"on_each_member's_sign": {"agree": 2, "disagree": 0}, "on_each_pair's_order": {"agree": 1, "disagree": 0}, "mean_difference": 0.025, "mean_absolute_difference_as_percent_of_the_mean_size": 13.0, "mean_absolute_difference_in_changes_between_members_as_percent_of_their_mean_size": 18.4}, "ωB97M-V against r²SCAN+rVV10": {"on_each_member's_sign": {"agree": 2, "disagree": 0}, "on_each_pair's_order": {"agree": 1, "disagree": 0}, "mean_difference": 0.04, "mean_absolute_difference_as_percent_of_the_mean_size": 5.2, "mean_absolute_difference_in_changes_between_members_as_percent_of_their_mean_size": 7.4}, "RPBE against r²SCAN+rVV10": {"on_each_member's_sign": {"agree": 2, "disagree": 0}, "on_each_pair's_order": {"agree": 1, "disagree": 0}, "mean_difference": 0.35, "mean_absolute_difference_as_percent_of_the_mean_size": 36.5, "mean_absolute_difference_in_changes_between_members_as_percent_of_their_mean_size": 48.5}}}, {"quantity": "the energy for the atom to leave with its ligands, in eV", "methods_and_checks": ["A model of a step in thermal atomic layer etching. Materials and reagents are varied systematically, so this pair needn't be a known or workable etch. Each value is the energy of its equation's right side less the left, so a large positive one is a very unfavourable step. What isn't in square brackets is a gas. Each gas is the one written molecule, though some would condense or form dimers, as those of Al and Ga do strongly. Plane-wave PAW DFT, with no zero-point terms. Learned potentials proposed the structures, r²SCAN+rVV10 converged them, and any other method is a single point on those. RPBE has no dispersion term, so can put a state that dispersion binds, as it does a large adsorbed molecule, far too high. This sort of step hasn't been checked against measurements on surfaces. With two or more ligands on the atom, one search alone can miss a far lower form. "], "members": [{"member": "1", "note": "[Zn with 1 NH₃] → [vacancy] + ZnF₂(NH₃). In r²SCAN+rVV10 the vacancy can heal by 0.7 eV.", "r²SCAN+rVV10": 4.69, "HSE06-D3(BJ)": 4.18, "rev-vdW-DF2": 3.74, "RPBE": 2.13, "ωB97M-V": 4.47}, {"member": "2", "note": "[Zn with 2 NH₃] → [vacancy] + ZnF₂(NH₃)₂. By a learned potential, the surface with 2 NH₃ on its Zn atom is metastable by about 1.0 eV. In r²SCAN+rVV10 the vacancy can heal by 0.7 eV.", "r²SCAN+rVV10": 4.12, "HSE06-D3(BJ)": 3.67, "rev-vdW-DF2": 3.41, "RPBE": 1.88, "ωB97M-V": 3.96}], "agreement": {"margin": 0.03, "all methods but RPBE": {"on_each_member's_sign": {"agree": 2, "disagree": 0}, "on_each_pair's_order": {"agree": 1, "disagree": 0}}, "all methods": {"on_each_member's_sign": {"agree": 2, "disagree": 0}, "on_each_pair's_order": {"agree": 1, "disagree": 0}}, "HSE06-D3(BJ) against r²SCAN+rVV10": {"on_each_member's_sign": {"agree": 2, "disagree": 0}, "on_each_pair's_order": {"agree": 1, "disagree": 0}, "mean_difference": -0.48, "mean_absolute_difference_as_percent_of_the_mean_size": 10.9, "mean_absolute_difference_in_changes_between_members_as_percent_of_their_mean_size": 10.5}, "rev-vdW-DF2 against r²SCAN+rVV10": {"on_each_member's_sign": {"agree": 2, "disagree": 0}, "on_each_pair's_order": {"agree": 1, "disagree": 0}, "mean_difference": -0.83, "mean_absolute_difference_as_percent_of_the_mean_size": 18.8, "mean_absolute_difference_in_changes_between_members_as_percent_of_their_mean_size": 42.1}, "ωB97M-V against r²SCAN+rVV10": {"on_each_member's_sign": {"agree": 2, "disagree": 0}, "on_each_pair's_order": {"agree": 1, "disagree": 0}, "mean_difference": -0.19, "mean_absolute_difference_as_percent_of_the_mean_size": 4.3, "mean_absolute_difference_in_changes_between_members_as_percent_of_their_mean_size": 10.5}, "RPBE against r²SCAN+rVV10": {"on_each_member's_sign": {"agree": 2, "disagree": 0}, "on_each_pair's_order": {"agree": 1, "disagree": 0}, "mean_difference": -2.4, "mean_absolute_difference_as_percent_of_the_mean_size": 54.5, "mean_absolute_difference_in_changes_between_members_as_percent_of_their_mean_size": 56.1}}}, {"quantity": "the energy of the whole removal from this site, in eV", "methods_and_checks": ["A model of a step in thermal atomic layer etching. Materials and reagents are varied systematically, so this pair needn't be a known or workable etch. Each value is the energy of its equation's right side less the left, so a large positive one is a very unfavourable step. What isn't in square brackets is a gas. Each gas is the one written molecule, though some would condense or form dimers, as those of Al and Ga do strongly. Plane-wave PAW DFT, with no zero-point terms. Learned potentials proposed the structures, r²SCAN+rVV10 converged them, and any other method is a single point on those. RPBE has no dispersion term, so can put a state that dispersion binds, as it does a large adsorbed molecule, far too high. This sort of step hasn't been checked against measurements on surfaces. With two or more ligands on the atom, one search alone can miss a far lower form. "], "members": [{"member": "1", "note": "[surface] + NH₃ → [vacancy] + ZnF₂(NH₃). In r²SCAN+rVV10 the vacancy can heal by 0.7 eV.", "r²SCAN+rVV10": 3.04, "HSE06-D3(BJ)": 2.66, "rev-vdW-DF2": 2.25, "RPBE": 1.16, "ωB97M-V": 2.92}, {"member": "2", "note": "[surface] + 2 NH₃ → [vacancy] + ZnF₂(NH₃)₂. In r²SCAN+rVV10 the vacancy can heal by 0.7 eV.", "r²SCAN+rVV10": 2.19, "HSE06-D3(BJ)": 1.86, "rev-vdW-DF2": 1.54, "RPBE": 0.66, "ωB97M-V": 2.11}], "agreement": {"margin": 0.03, "all methods but RPBE": {"on_each_member's_sign": {"agree": 2, "disagree": 0}, "on_each_pair's_order": {"agree": 1, "disagree": 0}}, "all methods": {"on_each_member's_sign": {"agree": 2, "disagree": 0}, "on_each_pair's_order": {"agree": 1, "disagree": 0}}, "HSE06-D3(BJ) against r²SCAN+rVV10": {"on_each_member's_sign": {"agree": 2, "disagree": 0}, "on_each_pair's_order": {"agree": 1, "disagree": 0}, "mean_difference": -0.355, "mean_absolute_difference_as_percent_of_the_mean_size": 13.6, "mean_absolute_difference_in_changes_between_members_as_percent_of_their_mean_size": 5.9}, "rev-vdW-DF2 against r²SCAN+rVV10": {"on_each_member's_sign": {"agree": 2, "disagree": 0}, "on_each_pair's_order": {"agree": 1, "disagree": 0}, "mean_difference": -0.72, "mean_absolute_difference_as_percent_of_the_mean_size": 27.5, "mean_absolute_difference_in_changes_between_members_as_percent_of_their_mean_size": 16.5}, "ωB97M-V against r²SCAN+rVV10": {"on_each_member's_sign": {"agree": 2, "disagree": 0}, "on_each_pair's_order": {"agree": 1, "disagree": 0}, "mean_difference": -0.1, "mean_absolute_difference_as_percent_of_the_mean_size": 3.8, "mean_absolute_difference_in_changes_between_members_as_percent_of_their_mean_size": 4.7}, "RPBE against r²SCAN+rVV10": {"on_each_member's_sign": {"agree": 2, "disagree": 0}, "on_each_pair's_order": {"agree": 1, "disagree": 0}, "mean_difference": -1.71, "mean_absolute_difference_as_percent_of_the_mean_size": 65.2, "mean_absolute_difference_in_changes_between_members_as_percent_of_their_mean_size": 41.2}}}, {"quantity": "the energy of the whole removal from the bulk crystal, in eV", "methods_and_checks": ["A model of a step in thermal atomic layer etching. Materials and reagents are varied systematically, so this pair needn't be a known or workable etch. Each value is the energy of its equation's right side less the left, so a large positive one is a very unfavourable step. What isn't in square brackets is a gas. Each gas is the one written molecule, though some would condense or form dimers, as those of Al and Ga do strongly. Plane-wave PAW DFT, with no zero-point terms. Learned potentials proposed the structures, r²SCAN+rVV10 converged them, and any other method is a single point on those. RPBE has no dispersion term, so can put a state that dispersion binds, as it does a large adsorbed molecule, far too high. This sort of step hasn't been checked against measurements on surfaces. With two or more ligands on the atom, one search alone can miss a far lower form. "], "members": [{"member": "1", "note": "[Zn's share of the crystal] + NH₃ → ZnF₂(NH₃).", "r²SCAN+rVV10": 1.87, "HSE06-D3(BJ)": 1.65, "rev-vdW-DF2": 1.33, "RPBE": 0.61, "ωB97M-V": 1.79}, {"member": "2", "note": "[Zn's share of the crystal] + 2 NH₃ → ZnF₂(NH₃)₂.", "r²SCAN+rVV10": 1.01, "HSE06-D3(BJ)": 0.85, "rev-vdW-DF2": 0.62, "RPBE": 0.1, "ωB97M-V": 0.99}], "agreement": {"margin": 0.03, "all methods but RPBE": {"on_each_member's_sign": {"agree": 2, "disagree": 0}, "on_each_pair's_order": {"agree": 1, "disagree": 0}}, "all methods": {"on_each_member's_sign": {"agree": 2, "disagree": 0}, "on_each_pair's_order": {"agree": 1, "disagree": 0}}, "HSE06-D3(BJ) against r²SCAN+rVV10": {"on_each_member's_sign": {"agree": 2, "disagree": 0}, "on_each_pair's_order": {"agree": 1, "disagree": 0}, "mean_difference": -0.19, "mean_absolute_difference_as_percent_of_the_mean_size": 13.2, "mean_absolute_difference_in_changes_between_members_as_percent_of_their_mean_size": 7.0}, "rev-vdW-DF2 against r²SCAN+rVV10": {"on_each_member's_sign": {"agree": 2, "disagree": 0}, "on_each_pair's_order": {"agree": 1, "disagree": 0}, "mean_difference": -0.465, "mean_absolute_difference_as_percent_of_the_mean_size": 32.3, "mean_absolute_difference_in_changes_between_members_as_percent_of_their_mean_size": 17.4}, "ωB97M-V against r²SCAN+rVV10": {"on_each_member's_sign": {"agree": 2, "disagree": 0}, "on_each_pair's_order": {"agree": 1, "disagree": 0}, "mean_difference": -0.05, "mean_absolute_difference_as_percent_of_the_mean_size": 3.5, "mean_absolute_difference_in_changes_between_members_as_percent_of_their_mean_size": 7.0}, "RPBE against r²SCAN+rVV10": {"on_each_member's_sign": {"agree": 2, "disagree": 0}, "on_each_pair's_order": {"agree": 1, "disagree": 0}, "mean_difference": -1.09, "mean_absolute_difference_as_percent_of_the_mean_size": 75.3, "mean_absolute_difference_in_changes_between_members_as_percent_of_their_mean_size": 40.7}}}]}